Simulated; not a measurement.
{"title": "A radical breaks one of a surface atom's bonds (the etchant: Cl; the surface: amorphous Si₃N₄ with 4.3 F and 4.3 NH per nm²; the site: 2; the bond: to *N (a back bond); the atom's end groups: F₂; the atom's bonds to the solid: 2; the atom that the radical attacks: the reacting one; the earlier steps: 1 × HF)", "sort": "a radical breaks one of a surface atom's bonds", "series": [{"series": "A radical breaks one of a surface atom's bonds (the surface: amorphous Si₃N₄ with 4.3 F and 4.3 NH per nm²; the site: 2; the bond: to *N (a back bond); the atom's end groups: F₂; the atom's bonds to the solid: 2; the atom that the radical attacks: the reacting one; the earlier steps: 1 × HF)", "what_changes": "the etchant", "here": "Cl"}, {"series": "A radical breaks one of a surface atom's bonds (the etchant: Cl; the atom's end groups: F₂; the atom's bonds to the solid: 2; the atom that the radical attacks: the reacting one; the earlier steps: 1 × HF; the kind of bond: one to the solid)", "what_changes": "the surface and its site", "here": "amorphous Si₃N₄ with 4.3 F and 4.3 NH per nm²; site 2; (*N)₂SiF₂; bond to *N (a back bond)"}, {"series": "A radical breaks one of a surface atom's bonds (the etchant: Cl; the surface: amorphous Si₃N₄ with 4.3 F and 4.3 NH per nm²; the site: 2; the atom's end groups at first: F; the atom that the radical attacks: the reacting one; the kind of bond: one to the solid; the earlier steps' gas: HF)", "what_changes": "the number of earlier steps on that atom", "here": "1, (*N)₂SiF₂, bond to *N (a back bond)"}], "method": "The structures were to be converged with r²SCAN+rVV10 on a slab, in VASP 6.6.1, after any search for them with a learned potential.", "no_result": "The potential found no product of an earlier step that holds together. ", "run_times": ["search for the lowest product with the learned potential PET-MAD and D3(BJ), 2 runs (97 atoms): 354 to 442 s each on 16 vCPUs (AMD EPYC, Intel Xeon)."]}